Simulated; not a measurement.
{"series": "Selective deposition: ZrCl₄ [zirconium tetrachloride] on a layer of BuSH [butanethiol] on each surface", "what_changes": "the surface", "about": "These values are gathered from the members' own records, and the series may have further members that aren't given here. A pair of members is compared in the methods that have both. The methods disagree on it if two put it in opposite orders, each by more than any stated margin, and it's otherwise too close to tell if one is within that margin. Signs are counted likewise. A percentage is null where the mean size is within the margin. Agreement between methods doesn't show that they're right.", "quantities": [{"quantity": "the whole precursor's adsorption energy on the full layer, in eV", "methods_and_checks": ["Plane-wave PAW DFT on slabs in the DFT code. Learned potentials proposed the structures, r²SCAN+rVV10 converged them, and any other method is a single point on those. Energies have no zero-point terms. Each member has the fastest of its searched reactions, by transition-state theory at 250 °C and 10 Pa, so the sort can change along the series. A product can fall back until its by-product leaves, or until a further step uses it up, which is assumed to take a second. An H atom that splits off an arriving molecule on a metal is assumed not to return. The layer is one packing in a small periodic cell, on an ideal slab, and a missing molecule repeats in every cell. A real layer has a range of gaps, and boundaries and dirt, and can spread aside to make room. A co-reactant can also change it, as by hydrolysing a silane's remaining ligands. So these numbers don't say whether a real film grows. No barrier in a layer has been checked against a measurement. Forty cases on layers were searched again, from another seed and with twice the effort. In r²SCAN+rVV10, 76 bound states moved by 0.06 eV on average (5% of the binding), and three were lower by 0.2 to 0.9 eV. 126 reactions' tops moved by 0.15 eV (13% of their mean distance from the gas's level): 12 were lower by 0.2 to 1.3 eV, and 14 higher by 0.2 to 1.0. So the fastest rate at 250 °C moved over a hundredfold on 17 of 75 faces. Both searches share their potentials and their rules for sites, and can miss the same path. These are calculated steps on ideal slabs, and no forecast of whether or where a film grows, even where the methods agree. A rule that we built on such steps called 22 of 50 published cases of selective deposition rightly (44%), where always saying “no selectivity” gets 25."], "members": [{"member": "amorphous HfO₂ with 6.7 OH per nm²", "r²SCAN+rVV10": -1.57, "rev-vdW-DF2": -1.3, "optB88-vdW": -1.57, "HSE06-D3(BJ)": -1.71, "ωB97M-V": -1.75}, {"member": "bare TiN(100)", "r²SCAN+rVV10": -0.34, "rev-vdW-DF2": -0.29, "optB88-vdW": -0.44}, {"member": "bare W(110)", "r²SCAN+rVV10": -0.39, "rev-vdW-DF2": -0.36, "optB88-vdW": -0.5}], "agreement": {"margin": 0.1, "all methods": {"on_each_member's_sign": {"agree": 3, "disagree": 0}, "on_each_pair's_order": {"agree": 2, "disagree": 0, "too_close_to_tell": 1}}, "rev-vdW-DF2 against r²SCAN+rVV10": {"on_each_member's_sign": {"agree": 3, "disagree": 0}, "on_each_pair's_order": {"agree": 2, "disagree": 0, "too_close_to_tell": 1}, "mean_difference": 0.117, "mean_absolute_difference_as_percent_of_the_mean_size": 15.2, "mean_absolute_difference_in_changes_between_members_as_percent_of_their_mean_size": 19.5}, "optB88-vdW against r²SCAN+rVV10": {"on_each_member's_sign": {"agree": 3, "disagree": 0}, "on_each_pair's_order": {"agree": 2, "disagree": 0, "too_close_to_tell": 1}, "mean_difference": -0.07, "mean_absolute_difference_as_percent_of_the_mean_size": 9.1, "mean_absolute_difference_in_changes_between_members_as_percent_of_their_mean_size": 8.9}}}, {"quantity": "the energy of the fastest reaction's top on the full layer, from the reactants, in eV"}, {"quantity": "the whole precursor's adsorption energy on the layer with one molecule missing, in eV", "methods_and_checks": ["Plane-wave PAW DFT on slabs in the DFT code. Learned potentials proposed the structures, r²SCAN+rVV10 converged them, and any other method is a single point on those. Energies have no zero-point terms. Each member has the fastest of its searched reactions, by transition-state theory at 250 °C and 10 Pa, so the sort can change along the series. A product can fall back until its by-product leaves, or until a further step uses it up, which is assumed to take a second. An H atom that splits off an arriving molecule on a metal is assumed not to return. The layer is one packing in a small periodic cell, on an ideal slab, and a missing molecule repeats in every cell. A real layer has a range of gaps, and boundaries and dirt, and can spread aside to make room. A co-reactant can also change it, as by hydrolysing a silane's remaining ligands. So these numbers don't say whether a real film grows. No barrier in a layer has been checked against a measurement. Forty cases on layers were searched again, from another seed and with twice the effort. In r²SCAN+rVV10, 76 bound states moved by 0.06 eV on average (5% of the binding), and three were lower by 0.2 to 0.9 eV. 126 reactions' tops moved by 0.15 eV (13% of their mean distance from the gas's level): 12 were lower by 0.2 to 1.3 eV, and 14 higher by 0.2 to 1.0. So the fastest rate at 250 °C moved over a hundredfold on 17 of 75 faces. Both searches share their potentials and their rules for sites, and can miss the same path. These are calculated steps on ideal slabs, and no forecast of whether or where a film grows, even where the methods agree. A rule that we built on such steps called 22 of 50 published cases of selective deposition rightly (44%), where always saying “no selectivity” gets 25."], "members": [{"member": "amorphous HfO₂ with 6.7 OH per nm²", "r²SCAN+rVV10": -1.7, "rev-vdW-DF2": -1.5, "optB88-vdW": -1.72, "HSE06-D3(BJ)": -1.92, "ωB97M-V": -1.82}, {"member": "bare TiN(100)", "r²SCAN+rVV10": -0.37, "rev-vdW-DF2": -0.33, "optB88-vdW": -0.5}, {"member": "bare W(110)", "note": "It binds more strongly beyond a barrier to its entry.", "r²SCAN+rVV10": -0.52, "rev-vdW-DF2": -0.4, "optB88-vdW": -0.63}], "agreement": {"margin": 0.1, "all methods": {"on_each_member's_sign": {"agree": 3, "disagree": 0}, "on_each_pair's_order": {"agree": 2, "disagree": 0, "too_close_to_tell": 1}}, "rev-vdW-DF2 against r²SCAN+rVV10": {"on_each_member's_sign": {"agree": 3, "disagree": 0}, "on_each_pair's_order": {"agree": 2, "disagree": 0, "too_close_to_tell": 1}, "mean_difference": 0.12, "mean_absolute_difference_as_percent_of_the_mean_size": 13.9, "mean_absolute_difference_in_changes_between_members_as_percent_of_their_mean_size": 12.0}, "optB88-vdW against r²SCAN+rVV10": {"on_each_member's_sign": {"agree": 3, "disagree": 0}, "on_each_pair's_order": {"agree": 3, "disagree": 0}, "mean_difference": -0.0867, "mean_absolute_difference_as_percent_of_the_mean_size": 10.0, "mean_absolute_difference_in_changes_between_members_as_percent_of_their_mean_size": 8.3}}}, {"quantity": "the energy of the fastest reaction's top on the layer with one molecule missing, from the reactants, in eV"}]}